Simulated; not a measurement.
{"formula": "La5Mg8Ge8", "space_group": "C2/m", "property": "plasma frequency and Fermi velocity", "method": {"name": "r²SCAN", "program": "The DFT code and BoltzTraP2 26.3.1", "known_error": "In our tests on 28 metals, its plasma frequencies missed the measured ones by 13% in the median and were mostly too high, most of all in the magnets Fe and FeSn, at 1.7 and 2.6 times the measured."}, "notes": ["BoltzTraP2 interpolated the bands from 319 irreducible k-points. The sums over the Fermi surface are at 300 K, without spin–orbit coupling. The plasma frequency is Drude's, unscreened. All electrons are taken to have one mean free path λ, which isn't calculated. Correlations that make electrons heavier are left out."], "values": {"plasma_frequency_eV": 1.45, "rms_fermi_velocity_1e5_m_per_s": 2.73, "resistivity_times_mean_free_path_1e-16_ohm_m2": 69.7, "lowest_plasma_frequency_eV": 1.0, "highest_plasma_frequency_eV": 2.01, "resistivity_times_mean_free_path_along_best_axis_1e-16_ohm_m2": 40.5, "resistivity_times_mean_free_path_along_worst_axis_1e-16_ohm_m2": 142}, "structure": {"cell": {"a": 16.734, "b": 4.549, "c": 13.379, "beta": 92.28}, "sites": [["La", "2a", 0, 0, 0], ["La", "4i", 0.396, 0, 0.2481], ["La", "4i", 0.4039, 0, 0.564], ["Mg", "4i", 0.0767, 0, 0.2506], ["Mg", "4i", 0.1996, 0, 0.568], ["Mg", "4i", 0.2831, 0, 0.771], ["Mg", "4i", 0.3187, 0, 0.9947], ["Ge", "4i", 0.0355, 0, 0.5877], ["Ge", "4i", 0.1628, 0, 0.893], ["Ge", "4i", 0.2258, 0, 0.3636], ["Ge", "4i", 0.4362, 0, 0.8479]], "relaxed_in": "r²SCAN", "starting_structure": "a guess, made by putting other elements into another crystal's structure, and relaxing or resizing it with learned potentials"}, "ground_state": {"method": "r²SCAN", "program": "dft", "energy_above_hull_meV_per_atom": 1, "magnetic_order": "none"}, "notes_on_the_results": {"notes": ["The plasma frequency is 2.01 eV along b, 1.14 at 3° from [10−1] and 1.00 at 9° from [101], with a root mean square of 1.45. On their own k-mesh, these sums have 0.26 states per eV and atom at the Fermi level.", "The resistivity times λ is 40.5 × 10⁻¹⁶ Ω m² along b, 88.6 at 2° from [10−1] and 142 at 10° from [101], with a harmonic mean of 69.7."]}, "run_times": {"this_property": ["r²SCAN single point with band energies, 5 runs (21 atoms, 96 k-points): from 24 s (bands at 50 k-points) to 1.9 min (bands at 320 k-points) on 16 vCPUs (AMD EPYC), summing to 6.5 min.", "BoltzTraP2, band interpolation and Boltzmann transport, 3 runs (21 atoms, 5 bands): from 2 s (50 irreducible k-points) to 2 s (319 irreducible k-points) on 4 vCPUs (AMD EPYC), summing to 6 s.", "Together these used 1.7 vCPU-hours."]}}